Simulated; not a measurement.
{"film": "amorphous In–W–Zn oxide (In:W:Zn = 3:1:2)", "defect": "one H in an oxygen vacancy", "series": "Single H atoms in oxygen vacancies in amorphous In–W–Zn oxide (In:W:Zn = 3:1:2), from site to site", "method": "Plane-wave PAW DFT in our DFT code, at the one k-point (¼, ¼, ¼) and at the film's own fixed lattice. r²SCAN found the structures, with the middle of a smooth cutoff at 330 eV in the searches and then at 540 eV. HSE06, DD-PBE0 and HISS are single points at those structures, at 510 eV. DD-PBE0 has 1/ε∞ = 0.254 of exact exchange, by the film's calculated ε∞, and HISS is a double range-separated hybrid. An even number of electrons was relaxed without spin, and then tested for a lower magnetic state in r²SCAN, but in the hybrids' single points only at saddles with a narrow gap, and where W has about a fifth or more of r²SCAN's highest filled level. \"HSE06, relaxed\" is no single point, but has each structure converged again in HSE06. At each charge DFT relaxed starting structures about the site, and for a full shell that stayed there a learned potential proposed more. The lowest form at the site was taken, which needn't be the lowest in the cell. Where hops were searched, it then settled, step by step, into any lower minimum that it reaches with its electrons kept, either over less than 0.2 eV or, if that minimum is no hop away, by a way no higher than its lowest hop. Values are for the settled form unless they say otherwise. No search was made for single electrons on one or two W ions, which r²SCAN may not hold. Only forms with the H on metal were searched, and a hydroxyl beside trapped electrons may lie lower, as one did by 1.1 eV in r²SCAN in a cell of amorphous SnO₂. Further electrons count as the defect's if a metal within 4.2 Å of the H has a good share of them, so their trap may be a new bond beside it. Some starts at −1 moved metals, an O or the H by 1 to 3 Å to make room for one, and how fast such a form arises is unknown. The learned potential followed up only the first round of those starts, and only where that gave a new or lower form. A hop moves an O or H by over 1.5 Å to another site, or changes what an H is bonded to. It keeps any trapped electrons at every minimum and saddle on its way, and in r²SCAN has a barrier back of at least 0.15 eV. Its barrier is r²SCAN's highest saddle over the start, with no zero-point energy or correction for images. Where it has several, those within 0.1 eV of that one were tested too, and some lower ones, as where its prefactor is large. Its rate adds the waiting time over any of them that lengthens the wait by a quarter or more in some method. An untested one may still be the slowest. A rate is along that one way, and counts no time in any minimum but the start. A hop's end may fall further. A single hop may be undone, so these aren't the activation energies of diffusion. Climbing-image nudged elastic bands (NEBs) ran towards the likeliest neighbouring minima. A saddle was sought at each hump, and any that converged was relaxed down both sides, until saddles, or NEBs with no hump, joined the two ends, or a few rounds had run. The lowest hops found are given, with each sort of end in turn. Rates are from harmonic transition-state theory with quantum modes and no thermal expansion, times Skodje and Truhlar's tunnelling factor for a parabolic barrier. A prefactor is one saddle's rate divided by exp(−barrier/kT), so it includes the zero-point energy, which the barrier leaves out. Every method's rate has r²SCAN's prefactor, in which any other mode within 15 cm⁻¹ of zero counts as 15. The modes are the whole cell's, at the lower cutoff. Structures and charges are r²SCAN's. A metal counts as bonded to O and to H within 2.65 and 2.45 Å for In, 2.55 and 2.25 Å for W and 2.5 and 2.25 Å for Zn. A bond to O is broken or made if it passes that by 0.15 Å on both sides. Coordinates are in Å from the O, the vacant site, the H or the middle of two H.", "film's_making": "The film is modelled by 6 cubic and periodic cells of 155 atoms, with no surface and no hydrogen of their own. They're fully oxidised (In at +3, W at +6, Zn at +2), so no cation dopes them, and they have no carriers. A learned potential cooled each from a melt, at 30 K/ps from 1,900 to 700 K, at no pressure. Its cations began mixed at random, and cells so small can't show whether they would separate. r²SCAN relaxed the cells to zero pressure, though a cube keeps a shear stress, mostly of 1 to 2 GPa, and aged them: it put a vacancy (neutral, and +2) or a proton at each O, or a hydride beside each metal atom, relaxed, undid that and relaxed again, and kept forms that were over 0.04 eV lower with no O–O or metal–metal bond. A wider search can still find lower ones. A sputtered or ALD film isn't made so, and its structure may differ.", "known_errors": "A random sample of defects was repeated, across some tens of amorphous oxides of In or Sn with various other cations. At the same structures, 55 r²SCAN barriers differed in VASP by 0.04 eV (root mean square; 5% of their mean). Against the RPA at the same structures, 227 barriers differed by 14% of their mean in r²SCAN, 8% in HSE06, 7% in DD-PBE0 and 18% in HISS (root mean squares). On average r²SCAN's were 7% lower, and HISS's 7% higher. The following tests are of the same methods in amorphous In–Ga–Zn oxides, and not in this film. At 34 sites r²SCAN's search was repeated with twice the effort and another seed. Of their 50 lowest barriers, 37 stayed within 0.05 eV. The rest moved by a median of 24%, and three several-fold, mostly as the defect began in another form. At the full cutoff and with opposite finite differences, 12 hops' r²SCAN prefactors moved by 0.08 of a decade (root mean square; 20%), but the harmonic approximation itself wasn't tested. Converged again in cells eight times as large, in r²SCAN at the lower cutoff, 61 barriers moved by 0.10 eV (root mean square; 12% of their mean), and most where the defect rearranges the film widely. Nine more had saddles whose filled level lay over r²SCAN's conduction edge or within 0.3 eV of it, and at least four of those ionised. Even with their electrons kept at the defect, the nine fell by 25% on average (17% in HSE06 at those structures), and two by over 75%.", "lab_check": "Nothing that this method gives for defects in this film has been checked against measurements. Against six measured amorphous oxides with Sn or Mg, HSE06's gaps were on average 31% too narrow, and HISS's and DD-PBE0's 12 and 15% off (root mean squares). What follows is of the same method in oxides of In, Ga and Zn alone. We found no measured barrier or rate that is known to be this defect's, so these values are unchecked. Models of films' anneals and transistors' drift that were built on like calculations have missed their tests against measurements.", "cell": {"atoms": "In30 W10 Zn20 O95", "side_Å": 12.66, "film's_density_g/cm³": 6.67}, "site": "cell 4, site 76 (In2Zn2), an O that was chosen at random, apart from its cell's others", "charges": [{"charge": "+1", "start": {"vacant_O_site_in_the_perfect_film": {"its_metals_(and_how_many_O_each_has)": "Zn at 1.93 Å (4 O), Zn at 2.00 Å (4 O), In at 2.19 Å (5 O), In at 2.21 Å (5 O)", "Bader_charge_e": -1.28, "electron's_potential_energy_over_the_mean_at_O_eV": 0.13}, "hydrogen_is": "H on metal", "hydrogen": [{"nearest_O_Å": 2.712, "its_metals": "Zn at 1.65 Å (3 O), In at 2.02 Å (4 O)", "Bader_charge_e": -0.44}]}, "search": "76 relaxations at neighbouring places, 29 NEBs and 33 saddles", "hops": [{"hop": "H moves among the metals", "saddles_on_the_way": 2, "H_moves_Å": [3.44], "film's_change": {"furthest_move": "Zn by 1.80 Å", "move_over_0.5_Å": "1 Zn and 2 O", "bonds_broken": "1 In–O and 2 Zn–O", "bonds_made": "1 In–O and 2 Zn–O"}, "saddle": {"its_unstable_mode_moves_most": "H", "hydrogen": [{"nearest_O_Å": 2.156, "its_metals": "W at 1.82 Å (5 O), In at 2.25 Å (4 O)", "Bader_charge_e": -0.37}], "atoms_within_3.5_Å_of_the_moving_H_xyz": "H 0.00 0.00 0.00; W -1.29 -0.13 1.28; O -1.59 1.45 0.14; In 1.60 0.90 -1.30; O 1.92 -1.05 -0.69; O -1.59 -1.68 0.26; O -0.11 1.06 2.20; Zn 0.92 -2.34 -1.67; Zn 1.07 -0.33 2.92; O -0.83 -1.27 2.77; O 0.96 2.89 -1.23; O -0.23 -1.60 -2.99; O -3.05 0.06 1.68", "imaginary_wavenumber_cm⁻¹": 43}, "end": {"hydrogen_is": "H on metal", "hydrogen": [{"nearest_O_Å": 2.328, "its_metals": "W at 1.78 Å (5 O), Zn at 2.12 Å (4 O)", "Bader_charge_e": -0.39}]}, "end_over_the_start_eV": {"r²SCAN": 0.77, "HSE06": 0.79, "DD-PBE0": 0.78, "HISS": 0.75, "HSE06, relaxed": 0.76}, "barrier_eV": {"r²SCAN": 0.94, "HSE06": 1.01, "DD-PBE0": 1.02, "HISS": 1.04, "HSE06, relaxed": 1.04}, "barrier's_range_across_methods": {"eV": 0.1, "percent_of_their_mean": 10}, "repeats": [{"method": "Exact exchange with RPA correlation in our DFT code, on r²SCAN's orbitals, with a screening cutoff of 200 eV and at the same k-point and structures. The program warns of so coarse a mesh, but in one InGaZnO₄ cell a 2×2×2 one moved a level and two barriers by under 0.01 eV (about 1% of a barrier).", "barrier_eV": 0.91}], "zero-point_change_eV": -0.04, "rates": {"100 °C": {"prefactor_THz": 14.0, "log10_of_the_rate_per_second": {"r²SCAN": 0.5, "HSE06": -0.5, "DD-PBE0": -0.6, "HISS": -0.9, "HSE06, relaxed": -0.9}, "range_in_decades": 1.4, "H's_rate_over_D's": 1.0}, "250 °C": {"prefactor_THz": 12.0, "log10_of_the_rate_per_second": {"r²SCAN": 4.1, "HSE06": 3.3, "DD-PBE0": 3.2, "HISS": 3.1, "HSE06, relaxed": 3.1}, "range_in_decades": 1.0, "H's_rate_over_D's": 1.0}, "400 °C": {"prefactor_THz": 11.0, "log10_of_the_rate_per_second": {"r²SCAN": 6.0, "HSE06": 5.4, "DD-PBE0": 5.4, "HISS": 5.3, "HSE06, relaxed": 5.3}, "range_in_decades": 0.8, "H's_rate_over_D's": 1.0}}}, {"hop": "from H on metal to a hydroxyl", "saddles_on_the_way": 3, "H_moves_Å": [3.58], "film's_change": {"furthest_move": "Zn by 1.56 Å", "move_over_0.5_Å": "1 Zn and 1 O", "bonds_broken": "1 In–O and 1 Zn–O", "bonds_made": "2 Zn–O"}, "saddle": {"its_unstable_mode_moves_most": "H", "hydrogen": [{"nearest_O_Å": 1.698, "its_metals": "In at 1.77 Å (3 O)", "Bader_charge_e": -0.07}], "atoms_within_3.5_Å_of_the_moving_H_xyz": "H 0.00 0.00 0.00; O 0.47 -1.61 0.28; In 0.28 1.43 -1.01; Zn -0.34 -2.12 -1.33; In 2.41 -1.07 0.46; O 2.40 1.19 -1.16; O -2.52 -1.39 0.59; O 1.41 -0.50 2.55; O -2.79 1.37 0.32; O -1.53 1.23 2.47; W -2.78 -0.02 1.73; Zn 0.02 0.49 3.29; O -1.43 -1.52 -2.75; O -0.07 1.51 -3.14"}, "end": {"hydrogen_is": "a hydroxyl", "hydrogen": [{"nearest_O_Å": 0.967, "next_O_Å": 2.03, "between_those_O_Å": 2.8, "nearest_O's_metals": "Zn at 1.93 Å (4 O), In at 2.11 Å (5 O)", "Bader_charge_e": 0.59}], "trapped_electrons": {"of_the_highest_filled_level": "In with 3 O has 42% (and gains 1.01 e)"}}, "end_over_the_start_eV": {"r²SCAN": -0.27, "HSE06": -0.29, "DD-PBE0": -0.29, "HISS": -0.2, "HSE06, relaxed": -0.31}, "barrier_eV": {"r²SCAN": 1.03, "HSE06": 1.12, "DD-PBE0": 1.13, "HISS": 1.27, "HSE06, relaxed": 1.09}, "barrier's_range_across_methods": {"eV": 0.24, "percent_of_their_mean": 21}, "notes": ["It has no rates, as the start or the saddle has another imaginary mode, or the saddle none."]}, {"hop": "from H on metal to a hydroxyl", "saddles_on_the_way": 2, "H_moves_Å": [2.18], "film's_change": {"furthest_move": "Zn by 1.71 Å", "move_over_0.5_Å": "1 Zn, 1 In and 1 O", "bonds_broken": "1 In–O and 1 Zn–O", "bonds_made": "2 Zn–O"}, "saddle": {"its_unstable_mode_moves_most": "H", "hydrogen": [{"nearest_O_Å": 1.455, "its_metals": "In at 1.76 Å (3 O)", "Bader_charge_e": 0.01}], "atoms_within_3.5_Å_of_the_moving_H_xyz": "H 0.00 0.00 0.00; O -0.11 1.28 -0.68; In 0.43 -1.68 -0.26; In -0.43 2.23 1.13; O 0.06 -1.26 -2.47; In -1.01 0.62 -2.56; O 2.56 -1.69 -0.47; O -2.68 -1.36 0.93; In 1.39 2.50 -1.65; O 1.45 3.03 0.64", "imaginary_wavenumber_cm⁻¹": 843}, "end": {"hydrogen_is": "a hydroxyl", "hydrogen": [{"nearest_O_Å": 1.002, "next_O_Å": 2.72, "between_those_O_Å": 3.1, "nearest_O's_metals": "In at 2.14 Å (4 O), In at 2.26 Å (5 O), In at 2.26 Å (6 O)", "Bader_charge_e": 0.47}], "trapped_electrons": {"of_the_highest_filled_level": "In with 3 O has 32% (and gains 0.95 e)"}}, "end_over_the_start_eV": {"r²SCAN": 0.64, "HSE06": 0.62, "DD-PBE0": 0.63, "HISS": 0.72, "HSE06, relaxed": 0.6}, "barrier_eV": {"r²SCAN": 1.08, "HSE06": 1.11, "DD-PBE0": 1.12, "HISS": 1.19, "HSE06, relaxed": 1.11}, "barrier's_range_across_methods": {"eV": 0.11, "percent_of_their_mean": 10}, "zero-point_change_eV": -0.04, "rates": {"100 °C": {"prefactor_THz": 85.0, "log10_of_the_rate_per_second": {"r²SCAN": -0.7, "HSE06": -1.1, "DD-PBE0": -1.3, "HISS": -2.2, "HSE06, relaxed": -1.1}, "range_in_decades": 1.5, "H's_rate_over_D's": 2.2}, "250 °C": {"prefactor_THz": 54.0, "log10_of_the_rate_per_second": {"r²SCAN": 3.3, "HSE06": 3.0, "DD-PBE0": 2.9, "HISS": 2.2, "HSE06, relaxed": 3.0}, "range_in_decades": 1.1, "H's_rate_over_D's": 1.7}, "400 °C": {"prefactor_THz": 45.0, "log10_of_the_rate_per_second": {"r²SCAN": 5.5, "HSE06": 5.3, "DD-PBE0": 5.2, "HISS": 4.7, "HSE06, relaxed": 5.3}, "range_in_decades": 0.8, "H's_rate_over_D's": 1.6}}}]}], "note_on_the_runs": "A run of rough relaxations has up to four, with the time of all and the steps of the longest.", "run_times": ["rough r²SCAN relaxations of a search, in our DFT code, 34 runs (155 atoms): 386 to 1,432 s each on 4 vCPUs (AMD EPYC, Intel Xeon).", "rough r²SCAN bands, with their saddles and descents, in our DFT code, 29 runs (155 atoms): 167 to 5,671 s each on 4 vCPUs (AMD EPYC, Intel Xeon).", "r²SCAN saddle search and single point, in our DFT code, 3 runs (155 atoms): 215 to 609 s each on 8 vCPUs (AMD EPYC, Intel Xeon).", "single points in HSE06, DD-PBE0, HISS, with the search for lower states, in our DFT code, 6 runs (155 atoms): 690 to 1,864 s each on 16 vCPUs (AMD EPYC, Intel Xeon).", "HSE06 saddle search and single point, in our DFT code, 3 runs (155 atoms): 837 to 5,187 s each on 16 vCPUs (AMD EPYC).", "r²SCAN relaxation and single point, in our DFT code, 3 runs (155 atoms): 531 to 690 s each on 8 vCPUs (Intel Xeon).", "HSE06 relaxation and single point, in our DFT code, 3 runs (155 atoms): 735 to 1,417 s each on 16 vCPUs (Intel Xeon).", "the whole cell's rough r²SCAN force constants, by finite differences, in our DFT code, 4 runs (155 atoms): 2,854 to 4,096 s each on 16 vCPUs (AMD EPYC, Intel Xeon).", "single point with r²SCAN, then the RPA, in our DFT code, 2 runs (155 atoms): 88 s each on one H100."]}